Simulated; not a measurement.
{"film": "amorphous In–Ga–Sn oxide (In:Ga:Sn = 4:1:1)", "defect": "one H in an oxygen vacancy", "series": "Single H atoms in oxygen vacancies in amorphous In–Ga–Sn oxide (In:Ga:Sn = 4:1:1), from site to site", "method": "Plane-wave PAW DFT in our DFT code, at the one k-point (¼, ¼, ¼) and at the film's own fixed lattice. r²SCAN found the structures, with the middle of a smooth cutoff at 330 eV in the searches and then at 540 eV. HSE06, DD-PBE0 and HISS are single points at those structures, at 510 eV. DD-PBE0 has 1/ε∞ = 0.254 of exact exchange, by the film's calculated ε∞, and HISS is a double range-separated hybrid. An even number of electrons was relaxed without spin, and then tested for a lower magnetic state in r²SCAN, but in the hybrids only at saddles with a narrow gap. \"HSE06, relaxed\" is no single point, but has each structure converged again in HSE06. At each charge DFT relaxed starting structures about the site, and for a full shell that stayed there a learned potential proposed more. The lowest form at the site was taken, which needn't be the lowest in the cell. Where hops were searched, it then settled, step by step, into any lower minimum that it reaches with its electrons kept, either over less than 0.2 eV or, if that minimum is no hop away, by a way no higher than its lowest hop. Values are for the settled form unless they say otherwise. Only forms with the H on metal were searched, and a hydroxyl beside trapped electrons may lie lower, as one did by 1.1 eV in r²SCAN in a cell of amorphous SnO₂. Further electrons count as the defect's if a metal within 4.2 Å of the H has a good share of them, so their trap may be a new bond beside it. Some starts at −1 moved metals, an O or the H by 1 to 3 Å to make room for one, and how fast such a form arises is unknown. The learned potential followed up only the first round of those starts, and only where that gave a new or lower form. A hop moves an O or H by over 1.5 Å to another site, or changes what an H is bonded to. It keeps any trapped electrons at every minimum and saddle on its way, and in r²SCAN has a barrier back of at least 0.15 eV. Its barrier is r²SCAN's highest saddle over the start, with no zero-point energy or correction for images. Where it has several, those within 0.1 eV of that one were tested too, and some lower ones, as where its prefactor is large. Its rate adds the waiting time over any of them that lengthens the wait by a quarter or more in some method. An untested one may still be the slowest. A rate is along that one way, and counts no time in any minimum but the start. A hop's end may fall further. A single hop may be undone, so these aren't the activation energies of diffusion. Climbing-image nudged elastic bands (NEBs) ran towards the likeliest neighbouring minima. A saddle was sought at each hump, and any that converged was relaxed down both sides, until saddles, or NEBs with no hump, joined the two ends, or a few rounds had run. The lowest hops found are given, with each sort of end in turn. Rates are from harmonic transition-state theory with quantum modes and no thermal expansion, times Skodje and Truhlar's tunnelling factor for a parabolic barrier. A prefactor is one saddle's rate divided by exp(−barrier/kT), so it includes the zero-point energy, which the barrier leaves out. Every method's rate has r²SCAN's prefactor, in which any other mode within 15 cm⁻¹ of zero counts as 15. The modes are the whole cell's, at the lower cutoff. Structures and charges are r²SCAN's. A metal counts as bonded to O and to H within 2.65 and 2.45 Å for In, 2.35 and 2.2 Å for Ga and 2.6 and 2.35 Å for Sn. A bond to O is broken or made if it passes that by 0.15 Å on both sides. Coordinates are in Å from the O, the vacant site, the H or the middle of two H.", "film's_making": "The film is modelled by 6 cubic and periodic cells of 155 atoms, with no surface and no hydrogen of their own. They're fully oxidised (In at +3, Ga at +3, Sn at +4), so no cation dopes them, and they have no carriers. A learned potential cooled each from a melt, at 30 K/ps from 1,900 to 700 K, at no pressure. Its cations began mixed at random, and cells so small can't show whether they would separate. r²SCAN relaxed the cells to zero pressure, though a cube keeps a shear stress, mostly of 1 to 2 GPa, and aged them: it put a vacancy (neutral, and +2) or a proton at each O, or a hydride beside each metal atom, relaxed, undid that and relaxed again, and kept forms that were over 0.04 eV lower with no O–O or metal–metal bond. A wider search can still find lower ones. A sputtered or ALD film isn't made so, and its structure may differ.", "known_errors": "A random sample of defects was repeated, across some tens of amorphous oxides of In or Sn with various other cations. At the same structures, 55 r²SCAN barriers differed in VASP by 0.04 eV (root mean square; 5% of their mean). Against the RPA at the same structures, 227 barriers differed by 14% of their mean in r²SCAN, 8% in HSE06, 7% in DD-PBE0 and 18% in HISS (root mean squares). On average r²SCAN's were 7% lower, and HISS's 7% higher. The following tests are of the same methods in amorphous In–Ga–Zn oxides, and not in this film. At 34 sites r²SCAN's search was repeated with twice the effort and another seed. Of their 50 lowest barriers, 37 stayed within 0.05 eV. The rest moved by a median of 24%, and three several-fold, mostly as the defect began in another form. At the full cutoff and with opposite finite differences, 12 hops' r²SCAN prefactors moved by 0.08 of a decade (root mean square; 20%), but the harmonic approximation itself wasn't tested. Converged again in cells eight times as large, in r²SCAN at the lower cutoff, 61 barriers moved by 0.10 eV (root mean square; 12% of their mean), and most where the defect rearranges the film widely. Nine more had saddles whose filled level lay over r²SCAN's conduction edge or within 0.3 eV of it, and at least four of those ionised. Even with their electrons kept at the defect, the nine fell by 25% on average (17% in HSE06 at those structures), and two by over 75%.", "lab_check": "Nothing that this method gives for defects in this film has been checked against measurements. Against six measured amorphous oxides with Sn or Mg, HSE06's gaps were on average 31% too narrow, and HISS's and DD-PBE0's 12 and 15% off (root mean squares). What follows is of the same method in oxides of In, Ga and Zn alone. We found no measured barrier or rate that is known to be this defect's, so these values are unchecked. Models of films' anneals and transistors' drift that were built on like calculations have missed their tests against measurements.", "cell": {"atoms": "In40 Ga10 Sn10 O95", "side_Å": 12.58, "film's_density_g/cm³": 6.61}, "site": "cell 1, site 62 (In4), an O that was chosen at random, apart from its cell's others", "charges": [{"charge": "+1", "start": {"vacant_O_site_in_the_perfect_film": {"its_metals_(and_how_many_O_each_has)": "In at 2.11 Å (5 O), In at 2.20 Å (6 O), In at 2.33 Å (6 O), In at 2.34 Å (6 O)", "Bader_charge_e": -1.29, "electron's_potential_energy_over_the_mean_at_O_eV": 0.28}, "hydrogen_is": "H on metal", "hydrogen": [{"nearest_O_Å": 2.422, "its_metals": "In at 1.83 Å (4 O), In at 1.95 Å (5 O)", "Bader_charge_e": -0.44}]}, "search": "36 relaxations at neighbouring places, 18 NEBs and 25 saddles", "ionising": "It can give electrons to the conduction band, as it becomes a hydroxyl. In r²SCAN the lowest such way found has its top 1.52 eV over the start. That is only an upper bound, and has no rate, since the band lies well over its true edge at this k-point.", "hops": [{"hop": "from H on metal to a hydroxyl", "saddles_on_the_way": 1, "H_moves_Å": [1.49], "film's_change": {"furthest_move": "O by 0.38 Å"}, "saddle": {"its_unstable_mode_moves_most": "H", "hydrogen": [{"nearest_O_Å": 1.303, "next_O_Å": 2.43, "between_those_O_Å": 2.74, "nearest_O's_metals": "Sn at 2.22 Å (6 O), In at 2.22 Å (6 O), In at 2.36 Å (6 O), In at 2.40 Å (5 O)", "its_metals": "In at 2.04 Å (4 O), In at 2.13 Å (5 O)", "Bader_charge_e": 0.02}], "atoms_within_3.5_Å_of_the_moving_H_xyz": "H 0.00 0.00 0.00; O -0.82 -0.69 -0.73; In 0.41 1.61 1.19; In 1.53 -1.12 -0.97; O -1.89 1.28 0.83; In -1.88 1.11 -1.48; Sn -2.52 -0.75 0.70; O 1.96 0.53 -2.38; O -0.48 2.63 -1.67; O -1.72 -1.04 2.46; O 1.04 -3.11 -0.38; O 2.45 1.39 1.94; In -1.02 -1.63 -2.89; Ga 1.10 2.15 -2.53", "imaginary_wavenumber_cm⁻¹": 1374}, "end": {"hydrogen_is": "a hydroxyl", "hydrogen": [{"nearest_O_Å": 0.996, "next_O_Å": 2.51, "between_those_O_Å": 2.69, "nearest_O's_metals": "Sn at 2.16 Å (6 O), In at 2.22 Å (6 O), In at 2.31 Å (6 O)", "Bader_charge_e": 0.44}], "trapped_electrons": {"of_the_highest_filled_level": "In with 4 O has 13% (and gains 0.53 e), In with 4 O has 12% (and gains 0.39 e)", "closest_of_those_metals": "In–In at 3.59 Å, against 3.58 in the perfect film"}}, "end_over_the_start_eV": {"r²SCAN": 0.81, "HSE06": 0.85, "DD-PBE0": 0.88, "HISS": 1.19, "HSE06, relaxed": 0.86}, "barrier_eV": {"r²SCAN": 1.16, "HSE06": 1.21, "DD-PBE0": 1.24, "HISS": 1.48, "HSE06, relaxed": 1.21}, "barrier's_range_across_methods": {"eV": 0.32, "percent_of_their_mean": 25}, "zero-point_change_eV": -0.09, "rates": {"100 °C": {"prefactor_THz": 1400.0, "log10_of_the_rate_per_second": {"r²SCAN": -0.6, "HSE06": -1.3, "DD-PBE0": -1.6, "HISS": -4.9, "HSE06, relaxed": -1.2}, "range_in_decades": 4.3, "H's_rate_over_D's": 4.0}, "250 °C": {"prefactor_THz": 400.0, "log10_of_the_rate_per_second": {"r²SCAN": 3.4, "HSE06": 2.9, "DD-PBE0": 2.7, "HISS": 0.3, "HSE06, relaxed": 2.9}, "range_in_decades": 3.1, "H's_rate_over_D's": 2.3}, "400 °C": {"prefactor_THz": 250.0, "log10_of_the_rate_per_second": {"r²SCAN": 5.7, "HSE06": 5.3, "DD-PBE0": 5.1, "HISS": 3.3, "HSE06, relaxed": 5.3}, "range_in_decades": 2.4, "H's_rate_over_D's": 1.9}}}, {"hop": "from H on metal to a hydroxyl", "saddles_on_the_way": 1, "H_moves_Å": [2.31], "film's_change": {"furthest_move": "O by 0.45 Å"}, "saddle": {"its_unstable_mode_moves_most": "H", "hydrogen": [{"nearest_O_Å": 1.395, "next_O_Å": 2.63, "between_those_O_Å": 3.19, "nearest_O's_metals": "Sn at 2.05 Å (6 O), In at 2.10 Å (5 O), In at 2.44 Å (4 O)", "its_metals": "In at 1.93 Å (4 O), In at 2.23 Å (5 O), In at 2.41 Å (5 O)", "Bader_charge_e": -0.08}], "atoms_within_3.5_Å_of_the_moving_H_xyz": "H 0.00 0.00 0.00; O 0.75 0.59 1.02; In -1.50 1.18 0.29; In -0.34 -1.60 -1.53; In 1.62 -1.32 1.20; O 1.74 -1.73 -0.95; O 2.17 1.27 -1.23; Sn 1.52 2.38 0.38; O -0.41 2.88 -0.26; O 0.32 -0.16 -3.12; O -1.53 1.70 2.31; O 0.23 -2.85 1.59; O -2.56 -1.48 -1.59", "imaginary_wavenumber_cm⁻¹": 1401}, "end": {"hydrogen_is": "a hydroxyl", "hydrogen": [{"nearest_O_Å": 0.989, "next_O_Å": 1.79, "between_those_O_Å": 2.53, "nearest_O's_metals": "Sn at 2.12 Å (6 O), In at 2.18 Å (5 O), In at 2.38 Å (4 O)", "Bader_charge_e": 0.6}], "trapped_electrons": {"of_the_highest_filled_level": "In with 4 O has 23% (and gains 0.61 e), In with 5 O has 12% (and gains 0.33 e)", "closest_of_those_metals": "In–In at 3.17 Å, against 3.58 in the perfect film"}}, "end_over_the_start_eV": {"r²SCAN": 0.27, "HSE06": 0.29, "DD-PBE0": 0.32, "HISS": 0.6, "HSE06, relaxed": 0.27}, "barrier_eV": {"r²SCAN": 1.25, "HSE06": 1.39, "DD-PBE0": 1.41, "HISS": 1.74, "HSE06, relaxed": 1.38}, "barrier's_range_across_methods": {"eV": 0.49, "percent_of_their_mean": 34}, "zero-point_change_eV": -0.1, "rates": {"100 °C": {"prefactor_THz": 3600.0, "log10_of_the_rate_per_second": {"r²SCAN": -1.4, "HSE06": -3.2, "DD-PBE0": -3.5, "HISS": -8.0, "HSE06, relaxed": -3.0}, "range_in_decades": 6.6, "H's_rate_over_D's": 5.1}, "250 °C": {"prefactor_THz": 780.0, "log10_of_the_rate_per_second": {"r²SCAN": 2.8, "HSE06": 1.5, "DD-PBE0": 1.3, "HISS": -1.9, "HSE06, relaxed": 1.6}, "range_in_decades": 4.7, "H's_rate_over_D's": 2.3}, "400 °C": {"prefactor_THz": 470.0, "log10_of_the_rate_per_second": {"r²SCAN": 5.3, "HSE06": 4.3, "DD-PBE0": 4.1, "HISS": 1.6, "HSE06, relaxed": 4.4}, "range_in_decades": 3.7, "H's_rate_over_D's": 1.8}}}, {"hop": "H moves among the metals", "saddles_on_the_way": 1, "H_moves_Å": [4.01], "film's_change": {"furthest_move": "O by 0.52 Å", "move_over_0.5_Å": "1 O", "bonds_broken": "1 In–O and 1 Sn–O", "bonds_made": "1 In–O"}, "saddle": {"its_unstable_mode_moves_most": "H", "hydrogen": [{"nearest_O_Å": 2.017, "its_metals": "In at 1.66 Å (3 O)", "Bader_charge_e": -0.21}], "atoms_within_3.5_Å_of_the_moving_H_xyz": "H 0.00 0.00 0.00; In 1.01 -0.48 1.23; O 0.16 0.01 -2.01; O -1.36 -1.55 0.66; O -1.29 1.89 -0.27; O 2.09 1.22 0.44; In -1.12 -1.59 -1.62; In -2.45 0.27 0.85; In 0.87 2.59 -0.49; O -2.69 0.01 -1.49; Sn -1.39 1.37 -2.43; O -1.64 0.57 2.77; Ga 1.79 -0.50 -2.72; O 1.04 -0.28 3.26; O 2.93 -1.28 1.40", "imaginary_wavenumber_cm⁻¹": 341}, "end": {"hydrogen_is": "H on metal", "hydrogen": [{"nearest_O_Å": 2.254, "its_metals": "In at 1.86 Å (4 O), In at 2.00 Å (4 O)", "Bader_charge_e": -0.43}]}, "end_over_the_start_eV": {"r²SCAN": 1.48, "HSE06": 1.4, "DD-PBE0": 1.4, "HISS": 1.39, "HSE06, relaxed": 1.43}, "barrier_eV": {"r²SCAN": 1.99, "HSE06": 1.89, "DD-PBE0": 1.89, "HISS": 1.87, "HSE06, relaxed": 1.9}, "barrier's_range_across_methods": {"eV": 0.13, "percent_of_their_mean": 7}, "zero-point_change_eV": 0.03, "rates": {"100 °C": {"prefactor_THz": 3.4, "log10_of_the_rate_per_second": {"r²SCAN": -14.4, "HSE06": -13.0, "DD-PBE0": -13.0, "HISS": -12.7, "HSE06, relaxed": -13.2}, "range_in_decades": 1.7, "H's_rate_over_D's": 1.2}, "250 °C": {"prefactor_THz": 4.7, "log10_of_the_rate_per_second": {"r²SCAN": -6.5, "HSE06": -5.5, "DD-PBE0": -5.5, "HISS": -5.3, "HSE06, relaxed": -5.7}, "range_in_decades": 1.2, "H's_rate_over_D's": 1.2}, "400 °C": {"prefactor_THz": 5.5, "log10_of_the_rate_per_second": {"r²SCAN": -2.2, "HSE06": -1.4, "DD-PBE0": -1.4, "HISS": -1.2, "HSE06, relaxed": -1.5}, "range_in_decades": 1.0, "H's_rate_over_D's": 1.2}}}]}], "note_on_the_runs": "A run of rough relaxations has up to four, with the time of all and the steps of the longest.", "run_times": ["rough r²SCAN relaxations of a search, in our DFT code, 9 runs (155 atoms): 508 to 1,091 s each on 4 vCPUs (AMD EPYC, Intel Xeon).", "rough r²SCAN bands, with their saddles and descents, in our DFT code, 18 runs (155 atoms): 633 to 2,628 s each on 4 vCPUs (AMD EPYC, Intel Xeon).", "r²SCAN saddle search and single point, in our DFT code, 4 runs (155 atoms): 177 to 437 s each on 8 vCPUs (AMD EPYC, Intel Xeon).", "single points in HSE06, DD-PBE0, HISS, with the search for lower states, in our DFT code, 6 runs (155 atoms): 41 to 99 s each on one H100.", "HSE06 saddle search and single point, in our DFT code, 3 runs (155 atoms): 29 to 42 s each on one H100.", "r²SCAN relaxation and single point, in our DFT code, 3 runs (155 atoms): 130 to 315 s each on 8 vCPUs (AMD EPYC, Intel Xeon).", "HSE06 relaxation and single point, in our DFT code, 3 runs (155 atoms): 23 to 28 s each on one H100.", "the whole cell's rough r²SCAN force constants, by finite differences, in our DFT code, 4 runs (155 atoms): 158 to 229 s each on one H100."]}